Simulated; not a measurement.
{"title": "Native point defects in Al2Ca", "crystal": {"formula": "Al2Ca", "structure": "C15", "space group": "Fd-3m (227)", "r²SCAN conventional cell's edges in Å, and its angles": [7.983, 7.983, 7.983, 90.0, 90.0, 90.0]}, "method": "Plane-wave PAW DFT in our DFT code, in a periodic cell of 96 sites, at the perfect crystal's lattice at 0 K, with no spin–orbit coupling or zero-point energy. The learned potential PET-MAD proposed the starting structures, and gives none of the values. Structures and vibrations are r²SCAN's, without spin, with 0.25 eV of Gaussian smearing and k-points about 0.23 Å⁻¹ apart. Energies are single points on an interpolated mesh that is three times as fine, extrapolated from 0.15 eV of smearing to none, each with a search for lower electronic and magnetic states at 0.39 Å⁻¹. PBEsol and RPBE take those structures, scaled to their own volumes of the crystal. The smooth cutoff's middle is 360 eV in r²SCAN and 360 eV in the others. Each energy is corrected to zero pressure, by r²SCAN's stress and bulk modulus. The vibrations of 4 higher forms were run separately, in 9 minutes on an H100, and aren't among its listed runs.", "lab_check": "This method missed its lab check. The main method differed from the measured values of 12 energies of vacancies' formation and migration by 12% on average; 5 elements' activation energies of self-diffusion by 3% on average; 5 elements' diffusion coefficients at high temperatures by a factor of 6.9 on average (all too low); 7 tracers' activation energies in compounds by 27% on average (5 too high); and 4 tracers' diffusion coefficients in compounds by a factor of 110 on average (all too low). Those are in Al, Co, Cu, Mo, MoSi2, Ni2Si, Ni3Al, NiAl, TiAl and W, and we found no firm value for Ru, Rh or Ir. Only the compounds' tracers were outside our limits. Compounds were taken as exactly stoichiometric, though a slight excess of one element can move their energies by more than these misses.", "our_tests": "In r²SCAN, in five or six crystals of high symmetry, cells of over twice the size moved 24 single defects' formation energies by 2% on average (0.13 eV at most), and 10 vacancies' barriers by 2% (0.08 eV). One of those cells' 9 searches for an interstitial missed its lowest form, by 0.2 eV. Denser k-points moved such energies by under 1% on average, and prefactors by up to threefold. A second search, on another potential, repeated 20 of 20 defects' barriers, and VASP's single points differed on 13 by under 1% on average (0.04 eV at most). A search can still miss a lower form or route. ", "about": "Defects are dilute and in equilibrium, which a real film may be far from at 400 °C or less. All methods take their entropies from r²SCAN's classical harmonic vibrations, with any under 1.0 THz raised to that, and with an even thermal expansion to first order. Electrons' and spins' entropies are left out. A compound's formation energies are effective ones: the slope of the Arrhenius plot of a defect's number at 300 °C, at a fixed composition, which is about zero for the defect that holds an excess. An excess of either element is held in solution, though a real crystal may shed it as another phase. Lengths are in Å, volumes in Å³, charges in e and moments in μB. Bader charges are rough, and are left out where the program found their basins unstable.", "search": "Each unlike site's vacancy or antisite was shaken, and an extra atom was tried in the holes and as dumbbells. DFT relaxed the lowest few of each. A compound's vacancy may fall lower by taking in an atom of the other element, which isn't sought here.", "supercell": [[7.9829, 7.9829, 7.9829], [-7.9829, 7.9829, 7.9829], [-7.9829, -7.9829, 7.9829]], "perfect crystal, in r²SCAN": {"Al": {"mean Bader charge": -0.64, "mean Bader volume": 24.5}, "Ca": {"mean Bader charge": 1.27, "mean Bader volume": 14.6}}, "sets of far-apart defects that keep the composition, eV": {"the vacancies of one formula unit": {"r²SCAN": 4.15, "PBEsol": 4.29, "RPBE": 3.73}, "one antisite of each kind": {"r²SCAN": 3.35, "PBEsol": 2.97, "RPBE": 2.88}, "Al's vacancy and interstitial": {"r²SCAN": 4.36, "PBEsol": 4.28, "RPBE": 3.96}, "Ca's vacancy and interstitial": {"r²SCAN": 6.64, "PBEsol": 6.34, "RPBE": 6.22}}, "defects": [{"defect": "Al vacancy", "stoichiometric": {"effective formation energy, eV": {"r²SCAN": 1.34, "PBEsol": 1.3, "RPBE": 1.19}, "log10 of its share of the sites at 400 °C": {"r²SCAN": -9.0, "PBEsol": -8.8, "RPBE": -7.8}}, "0.2 at.% more Al": {"effective formation energy, eV": {"r²SCAN": 1.79, "PBEsol": 1.75, "RPBE": 1.59}, "log10 of its share of the sites at 400 °C": {"r²SCAN": -11.2, "PBEsol": -10.9, "RPBE": -9.7}}, "0.2 at.% more Ca": {"effective formation energy, eV": {"r²SCAN": 0.68, "PBEsol": 0.76, "RPBE": 0.63}, "log10 of its share of the sites at 400 °C": {"r²SCAN": -5.8, "PBEsol": -6.4, "RPBE": -5.4}}, "r²SCAN relaxation volume": -0.4, "in r²SCAN": {"parts": [{"part": "Al vacancy", "neighbours": {"Al": "6 at 2.86", "Ca": "6 at 3.32"}, "neighbours in the perfect cell": {"Al": "6 at 2.82", "Ca": "6 at 3.31"}, "neighbours' mean Bader charges": {"Al": -0.73, "Ca": 1.27}}]}, "structure": {"elements, in order": "Al63Ca32", "positions": [[1.0457, 3.0167, 3.0167], [-4.9655, 9.0286, 10.9999], [-4.9658, -4.9661, 9.0284], [-2.9912, 0.9979, 4.9871], [-2.9935, 2.9906, 6.988], [-0.9996, 0.997, 6.9879], [-1.0002, 2.9871, 4.9854], [1.0024, 4.9833, 4.9834], [0.9951, 6.9833, 6.9833], [2.9869, 4.9895, 6.9919], [-4.996, -0.9911, 12.9723], [-2.9995, -2.9995, 8.9852], [-2.9936, -0.9913, 10.97], [-8.9741, 4.9894, 18.9528], [-0.9996, -0.9997, 8.9779], [0.9979, 0.998, 8.9808], [0.9989, 2.9955, 10.9738], [-4.9875, 8.9818, 18.9568], [2.9953, 2.9953, 8.9837], [4.9951, 4.9953, 8.9764], [-2.9897, -0.9912, 2.9962], [-8.9743, 4.9932, 10.9792], [-1.0212, -1.0209, 0.9504], [-6.9851, 0.9979, 8.9808], [-6.9841, 2.9907, 10.9784], [-4.9876, 1.0008, 10.9782], [-4.9873, 2.9907, 8.9816], [-2.9957, 4.9915, 8.9808], [-2.9974, 6.9826, 10.97], [-0.9949, 4.9893, 10.9735], [-0.9948, 6.9832, 8.9801], [0.9979, 8.9808, 8.9809], [1.0007, 10.9782, 10.9783], [2.9908, 8.9818, 10.9784], [-4.9923, 2.9957, 16.9646], [-2.9875, 0.9937, 12.9782], [-2.9898, 2.9962, 14.9746], [-1.021, 0.9504, 14.945], [-0.9912, 2.9961, 12.9762], [0.9981, 4.9868, 12.9748], [-6.9859, -0.9949, 6.9831], [-4.9959, -2.9976, 6.9826], [-4.9924, -0.9948, 4.9894], [-10.9789, 0.998, 12.9747], [-10.9804, 2.9872, 14.9654], [-8.9778, 0.9971, 14.9661], [-8.9777, 2.9906, 12.9724], [-6.985, 4.9917, 12.97], [-6.986, 6.9834, 14.9708], [-4.9925, 4.9894, 14.9709], [-4.9959, 6.9828, 12.9684], [-2.9992, 8.9855, 12.9665], [-2.9936, 10.97, 14.9748], [-0.9995, 8.9781, 14.9663], [-0.991, 10.9698, 12.9722], [0.9935, 12.9784, 12.9781], [-7.0329, 6.962, 6.9619], [-4.9868, 4.9931, 6.9915], [-12.9699, -0.9913, 12.9762], [-2.9916, 4.9872, 16.9639], [-10.9766, -0.9949, 10.9735], [-8.9832, -2.9975, 10.9701], [-8.9828, -0.9947, 8.9802], [4.0195, 4.0195, 4.0194], [5.9593, 5.9593, 5.9593], [0.0006, 3.9884, 7.9829], [1.996, 5.9902, 9.9783], [3.9983, 7.9868, 7.9867], [-2.0079, 1.9971, 1.9967], [0.0037, 0.0037, 11.9812], [-5.9856, -5.9861, 5.9754], [-3.9894, -3.9894, 3.9951], [-1.9979, -1.9978, 5.9837], [-0.0012, -0.0014, 4.0038], [1.9921, 1.9922, 5.9803], [-3.9894, 3.9951, 11.9764], [-1.9979, 5.9837, 13.9681], [-0.0001, 7.9834, 11.9715], [-5.9877, 1.9959, 5.9902], [-3.9879, 3.9935, 3.9935], [-1.9991, 5.9851, 5.9851], [-7.9849, -3.9788, 7.9816], [-5.9909, -2.0026, 9.9749], [-3.9944, -0.0001, 7.9835], [-1.9926, 1.9951, 9.9788], [-7.983, 3.9885, 15.9664], [-5.9879, 5.9903, 17.9618], [-3.9946, 7.9836, 15.9658], [-9.9757, 1.996, 9.9783], [-7.9791, 3.9983, 7.9867], [-5.9861, 5.9754, 9.9793], [-3.9785, 7.9813, 7.9815], [-2.0022, 9.975, 9.9749], [-7.9824, -0.0001, 11.9714], [-5.9871, 1.9953, 13.9731]]}}, {"defect": "Ca vacancy", "stoichiometric": {"effective formation energy, eV": {"r²SCAN": 1.46, "PBEsol": 1.68, "RPBE": 1.35}, "log10 of its share of the sites at 400 °C": {"r²SCAN": -11.4, "PBEsol": -12.9, "RPBE": -10.5}}, "0.2 at.% more Al": {"effective formation energy, eV": {"r²SCAN": 0.56, "PBEsol": 0.79, "RPBE": 0.55}, "log10 of its share of the sites at 400 °C": {"r²SCAN": -6.9, "PBEsol": -8.6, "RPBE": -6.8}}, "0.2 at.% more Ca": {"effective formation energy, eV": {"r²SCAN": 2.8, "PBEsol": 2.77, "RPBE": 2.47}, "log10 of its share of the sites at 400 °C": {"r²SCAN": -17.8, "PBEsol": -17.6, "RPBE": -15.4}}, "r²SCAN relaxation volume": -6.2, "in r²SCAN": {"parts": [{"part": "Ca vacancy", "neighbours": {"Ca": "4 at 3.28", "Al": "12 at 3.34"}, "neighbours in the perfect cell": {"Al": "12 at 3.31", "Ca": "4 at 3.46"}, "neighbours' mean Bader charges": {"Ca": 1.3, "Al": -0.58}}]}, "structure": {"elements, in order": "Al64Ca31", "positions": [[0.9775, 0.9775, 0.9773], [0.9827, 2.9714, 2.9714], [-5.0112, 8.9655, 10.9543], [-5.0113, -5.0115, 8.9654], [-2.9894, 1.0007, 4.9879], [-2.9895, 2.9948, 6.9824], [-0.9739, 1.0149, 6.9678], [-0.9831, 2.9986, 4.9843], [0.9823, 5.0111, 5.0114], [0.9772, 7.0058, 7.0055], [2.9714, 5.0114, 6.9999], [-5.0116, -0.9826, 12.9946], [-2.9715, -2.9711, 8.9653], [-2.972, -0.9835, 10.9547], [-8.9657, 5.0113, 18.9375], [-0.9774, -0.9774, 8.9604], [1.015, 1.0151, 8.9568], [1.0007, 2.9949, 10.9722], [-4.988, 8.9836, 18.9552], [2.9987, 2.9988, 8.9657], [4.9841, 4.9841, 8.966], [-2.9949, -1.0006, 2.9892], [-8.9836, 4.9881, 10.9723], [-1.015, -1.015, 0.9739], [-6.968, 0.974, 8.9981], [-6.9823, 2.9894, 10.9779], [-4.9843, 0.9828, 10.9819], [-4.988, 2.9893, 8.9837], [-2.9949, 4.9936, 8.9837], [-2.9987, 6.9998, 10.9817], [-1.0008, 4.9936, 10.9779], [-1.015, 7.0091, 8.9978], [0.9738, 8.998, 8.998], [0.9829, 10.9817, 10.9816], [2.9892, 8.9837, 10.978], [-4.9936, 2.995, 16.9665], [-2.9988, 0.9829, 12.9672], [-2.9949, 2.9894, 14.9653], [-1.0149, 0.9739, 14.9508], [-1.0007, 2.9891, 12.9709], [1.0006, 4.9881, 12.9765], [-6.968, -1.0151, 7.0092], [-4.9843, -2.9986, 6.9999], [-4.9881, -1.0006, 4.9937], [-10.9779, 1.0008, 12.9764], [-10.9817, 2.999, 14.9829], [-8.9981, 1.0152, 14.9919], [-8.9839, 2.995, 12.9764], [-6.9823, 4.9936, 12.971], [-6.9678, 7.009, 14.9508], [-4.9881, 4.9936, 14.9652], [-4.9841, 6.9998, 12.967], [-2.9713, 8.9652, 12.9947], [-2.9716, 10.9545, 14.9831], [-0.9774, 8.9601, 14.9886], [-0.9825, 10.9542, 12.9943], [0.9832, 12.9669, 12.9672], [-7.0089, 6.9679, 6.9679], [-4.9934, 4.9881, 6.9824], [-12.9766, -1.0008, 12.971], [-2.9894, 4.988, 16.9667], [-10.9724, -1.0006, 10.9779], [-8.9659, -2.9988, 10.9816], [-8.957, -1.0151, 8.998], [5.8837, 5.883, 5.8836], [0.0068, 3.9977, 7.9761], [1.9867, 5.9963, 9.9929], [3.9852, 7.976, 7.9761], [-2.0102, 1.9867, 1.9866], [-0.007, -0.0071, 11.9681], [-5.9962, -5.9962, 5.9727], [-3.9916, -3.9913, 3.9914], [-1.9868, -1.9866, 5.9727], [0.0069, 0.0069, 3.9851], [2.0996, 2.0995, 5.883], [-3.9914, 3.9913, 11.9745], [-1.9867, 5.9727, 13.9792], [-0.0068, 7.9899, 11.9807], [-5.9728, 1.9867, 5.9964], [-3.9915, 3.9915, 3.9915], [-2.0102, 5.9963, 5.9963], [-7.9761, -3.9977, 7.9897], [-5.8838, -2.0996, 10.0826], [-3.9853, -0.0069, 7.99], [-1.9868, 2.0099, 9.9697], [-7.9898, 3.9978, 15.9726], [-5.9729, 5.9963, 17.9526], [-3.9852, 7.9899, 15.959], [-9.9697, 1.9868, 9.9931], [-7.9897, 3.9852, 7.9762], [-5.9962, 5.9728, 9.9697], [-3.9977, 7.9899, 7.9898], [-2.0995, 10.0826, 10.0822], [-7.9761, -0.0068, 11.9808], [-5.9962, 2.0102, 13.9792]]}}, {"defect": "Al on Ca's site", "stoichiometric": {"effective formation energy, eV": {"r²SCAN": 1.34, "PBEsol": 1.33, "RPBE": 1.19}, "log10 of its share of the sites at 400 °C": {"r²SCAN": -9.5, "PBEsol": -9.1, "RPBE": -8.3}}, "0.2 at.% more Al": {"effective formation energy, eV": {"r²SCAN": 0.0, "PBEsol": 0.0, "RPBE": 0.0}, "log10 of its share of the sites at 400 °C": {"r²SCAN": -2.7, "PBEsol": -2.7, "RPBE": -2.7}}, "0.2 at.% more Ca": {"effective formation energy, eV": {"r²SCAN": 3.35, "PBEsol": 2.97, "RPBE": 2.88}, "log10 of its share of the sites at 400 °C": {"r²SCAN": -19.1, "PBEsol": -16.3, "RPBE": -15.6}}, "r²SCAN relaxation volume": -9.8, "in r²SCAN": {"parts": [{"part": "Al on Ca's site", "neighbours": {"Al": "3 at 2.95, 3 at 3.21, 6 at 3.54", "Ca": "3 at 3.26"}, "Bader charge": -0.03, "Bader volume": 23.1}]}, "structure": {"elements, in order": "Al65Ca31", "positions": [[0.9872, 0.9947, 0.9873], [1.0027, 2.9841, 2.9957], [-4.9766, 9.0322, 10.9886], [-4.9871, -4.9992, 8.9855], [-2.9917, 1.0002, 4.9882], [-2.9915, 2.9948, 6.9826], [-0.9923, 1.0068, 6.9764], [-0.9816, 2.9929, 4.9903], [1.0026, 4.9874, 4.9989], [0.9874, 6.9956, 6.9881], [3.0057, 4.9773, 6.9344], [-4.9876, -1.0025, 12.9821], [-2.9839, -2.996, 8.9855], [-2.9841, -1.0026, 10.9787], [-9.0325, 4.9764, 18.9718], [-0.9949, -0.9874, 8.9703], [1.006, 1.0054, 8.973], [0.9973, 2.9981, 10.9683], [-4.9865, 8.9821, 18.9509], [2.9963, 2.9976, 8.9602], [4.9853, 4.9866, 8.9602], [-2.998, -0.9973, 2.9854], [-8.9821, 4.9865, 10.968], [-1.0055, -1.0061, 0.9902], [-6.9724, 0.9844, 8.9936], [-6.9838, 2.9874, 10.9791], [-4.9872, 0.9771, 10.9789], [-4.9871, 2.9874, 8.9821], [-2.9983, 4.9976, 8.9801], [-2.9974, 7.0055, 10.9794], [-0.9991, 4.998, 10.9794], [-1.0053, 6.9926, 8.9891], [0.9904, 8.9881, 8.9889], [0.9773, 10.9804, 10.9795], [2.9849, 8.9821, 10.9795], [-4.9977, 2.9981, 16.9631], [-2.993, 0.9815, 12.9731], [-2.9947, 2.9915, 14.9655], [-1.0068, 0.9922, 14.9592], [-1.0003, 2.9915, 12.9711], [0.9991, 4.9867, 12.9786], [-6.9723, -1.0107, 6.9986], [-4.987, -2.996, 7.006], [-4.9868, -0.9992, 4.9957], [-10.9779, 1.0002, 12.9744], [-10.9758, 2.9928, 14.9841], [-8.9896, 1.0067, 14.9737], [-8.9832, 2.9948, 12.9745], [-6.9857, 4.9978, 12.9677], [-6.9766, 6.993, 14.9603], [-4.9863, 4.9982, 14.9668], [-4.9864, 7.0061, 12.9683], [-2.9908, 8.9906, 12.9745], [-2.991, 10.9741, 14.9581], [-0.9879, 8.9708, 14.9779], [-1.0076, 10.9737, 12.9747], [0.9769, 12.9692, 12.9682], [-6.993, 6.9766, 6.9774], [-4.9982, 4.9864, 6.9839], [-12.9807, -0.9972, 12.9677], [-2.9875, 4.9869, 16.9648], [-10.9703, -0.9991, 10.9791], [-8.9602, -2.9956, 10.9788], [-8.9674, -1.0105, 8.9937], [4.231, 3.7533, 4.2261], [5.9395, 5.9434, 5.9397], [0.0106, 4.0013, 7.9711], [1.9902, 5.9928, 9.9894], [3.9816, 7.9724, 7.9711], [-2.0131, 1.9906, 1.9897], [-0.0121, -0.0108, 11.9647], [-5.9933, -5.9924, 5.97], [-3.9919, -3.9911, 3.9882], [-1.9906, -1.9897, 5.9702], [0.0107, 0.0121, 3.9817], [2.0397, 2.0436, 5.9394], [-3.9919, 3.995, 11.974], [-1.9901, 5.9775, 13.9758], [-0.0056, 7.9885, 11.9794], [-5.9775, 1.9901, 5.9929], [-3.9951, 3.9919, 3.9911], [-2.0131, 5.9932, 5.9923], [-7.9691, -3.9963, 7.997], [-5.8904, -2.0924, 10.0752], [-3.9868, -0.0139, 7.997], [-1.9907, 2.013, 9.9727], [-7.9946, 4.0013, 15.9764], [-5.9765, 5.993, 17.9558], [-3.9865, 7.9891, 15.9599], [-9.973, 1.9901, 9.9888], [-7.9891, 3.9865, 7.9771], [-5.9931, 5.9765, 9.9729], [-4.0014, 7.9946, 7.9934], [-2.0423, 10.0251, 10.0212], [-7.9691, -0.0139, 11.9793], [-5.9931, 2.013, 13.9752]]}}, {"defect": "Ca on Al's site", "stoichiometric": {"effective formation energy, eV": {"r²SCAN": 2.01, "PBEsol": 1.64, "RPBE": 1.69}, "log10 of its share of the sites at 400 °C": {"r²SCAN": -12.4, "PBEsol": -9.8, "RPBE": -10.0}}, "0.2 at.% more Al": {"effective formation energy, eV": {"r²SCAN": 3.35, "PBEsol": 2.97, "RPBE": 2.88}, "log10 of its share of the sites at 400 °C": {"r²SCAN": -19.1, "PBEsol": -16.3, "RPBE": -15.6}}, "0.2 at.% more Ca": {"effective formation energy, eV": {"r²SCAN": 0.0, "PBEsol": 0.0, "RPBE": 0.0}, "log10 of its share of the sites at 400 °C": {"r²SCAN": -2.7, "PBEsol": -2.7, "RPBE": -2.7}}, "r²SCAN relaxation volume": 23.4, "in r²SCAN": {"parts": [{"part": "Ca on Al's site", "neighbours": {"Al": "6 at 2.95", "Ca": "6 at 3.41"}, "Bader charge": 1.06, "Bader volume": 14.9}]}, "structure": {"elements, in order": "Al63Ca33", "positions": [[1.0121, 3.0854, 3.0855], [-4.8975, 8.9951, 11.0682], [-4.8973, -4.8977, 8.9953], [-3.0043, 0.9978, 4.9999], [-2.9936, 2.9862, 6.9926], [-1.0058, 0.9949, 6.9985], [-1.025, 2.9984, 5.0125], [1.001, 4.9916, 4.9915], [1.0025, 6.9916, 6.9916], [2.9848, 4.9895, 6.9939], [-4.9982, -0.989, 12.9723], [-2.9916, -2.9916, 8.9843], [-2.9938, -0.9893, 10.968], [-8.972, 4.9893, 18.9508], [-0.9915, -0.9916, 8.9854], [0.9979, 0.9979, 8.9807], [1.0008, 3.0014, 10.9632], [-4.9816, 8.9837, 18.9461], [2.987, 2.987, 8.9761], [4.9872, 4.9873, 8.9773], [-3.0168, -1.0025, 3.0206], [-8.9855, 4.9659, 11.0037], [-1.0894, -1.0899, 0.9839], [-6.9852, 0.9977, 8.9808], [-6.982, 2.9802, 10.9843], [-4.996, 0.9932, 10.97], [-4.9815, 2.9801, 8.9838], [-2.983, 4.9787, 8.9808], [-2.9704, 6.958, 10.9813], [-0.9903, 4.9894, 10.9689], [-0.9844, 6.9772, 8.9779], [0.9978, 8.9808, 8.9809], [0.9932, 10.9699, 10.9699], [2.9803, 8.9838, 10.9842], [-5.0028, 3.0014, 16.9667], [-2.9957, 0.9946, 12.9703], [-3.0169, 3.0207, 14.9634], [-1.0895, 0.9838, 14.8762], [-1.0026, 3.0207, 12.9491], [0.9979, 4.9998, 12.9617], [-6.9881, -0.9845, 6.9772], [-4.9847, -2.9705, 6.9581], [-4.997, -0.9903, 4.9894], [-10.9661, 0.9978, 12.9617], [-10.9534, 2.9982, 14.941], [-8.9673, 0.9949, 14.9602], [-8.9733, 2.9859, 12.9724], [-6.9851, 4.9787, 12.9828], [-6.9882, 6.9772, 14.9814], [-4.997, 4.9894, 14.9756], [-4.9846, 6.9581, 12.9955], [-2.9916, 8.9844, 12.9744], [-2.9936, 10.968, 14.9768], [-0.9914, 8.9853, 14.9744], [-0.9889, 10.9678, 12.9723], [0.9944, 12.9701, 12.9702], [-6.999, 6.8934, 6.8933], [-4.9623, 4.966, 6.9803], [-12.9452, -1.0027, 12.949], [-3.0042, 4.9999, 16.9637], [-10.9766, -0.9905, 10.9689], [-9.0079, -2.9704, 10.9812], [-8.9887, -0.9845, 8.9779], [4.018, 4.018, 4.0181], [5.9608, 5.9607, 5.9607], [0.003, 3.9877, 7.9846], [1.9942, 5.9909, 9.9758], [3.9825, 7.9885, 7.9885], [-2.0878, 2.0287, 2.0288], [0.0055, 0.0054, 11.9652], [-5.9541, -5.9543, 5.8952], [-3.9866, -3.9867, 3.9857], [-2.0007, -2.0006, 5.9931], [-0.0332, -0.0332, 4.0834], [1.9901, 1.9902, 5.9963], [-3.9866, 3.9856, 11.9792], [-2.0007, 5.993, 13.9653], [0.0016, 7.9858, 11.9706], [-5.9901, 1.994, 5.991], [-3.9973, 3.9962, 3.9961], [-1.99, 5.9824, 5.9823], [-8.0163, -3.8993, 7.9496], [-5.9929, -1.9868, 9.9731], [-3.9953, 0.0015, 7.986], [-1.992, 1.9927, 9.977], [-7.9815, 3.9877, 15.9687], [-5.9902, 5.9908, 17.9598], [-3.9953, 7.986, 15.9674], [-9.975, 1.9941, 9.9757], [-7.9774, 3.9821, 7.9884], [-5.9542, 5.8952, 10.0115], [-3.8995, 7.9495, 7.9499], [-1.9865, 9.973, 9.9731], [-7.98, 0.0016, 11.9706], [-5.9887, 1.9927, 13.974], [0.998, 0.9981, 0.9976]]}}, {"defect": "Al interstitial", "stoichiometric": {"effective formation energy, eV": {"r²SCAN": 3.12, "PBEsol": 2.98, "RPBE": 2.83}, "log10 of its share of the sites at 400 °C": {"r²SCAN": -20.3, "PBEsol": -19.2, "RPBE": -18.2}}, "0.2 at.% more Al": {"effective formation energy, eV": {"r²SCAN": 2.67, "PBEsol": 2.53, "RPBE": 2.43}, "log10 of its share of the sites at 400 °C": {"r²SCAN": -18.1, "PBEsol": -17.0, "RPBE": -16.3}}, "0.2 at.% more Ca": {"effective formation energy, eV": {"r²SCAN": 3.79, "PBEsol": 3.52, "RPBE": 3.39}, "log10 of its share of the sites at 400 °C": {"r²SCAN": -23.5, "PBEsol": -21.6, "RPBE": -20.6}}, "r²SCAN relaxation volume": 29.8, "in r²SCAN": {"parts": [{"part": "Al interstitial", "neighbours": {"Al": "3 at 2.47", "Ca": "1 at 2.60"}}], "other atoms far off any site, with that distance": [["Ca", 1.02]]}}, {"defect": "Al interstitial", "stoichiometric": {"effective formation energy, eV": {"r²SCAN": 3.02, "PBEsol": 3.43, "RPBE": 2.77}, "log10 of its share of the sites at 400 °C": {"r²SCAN": -19.0, "PBEsol": -22.0, "RPBE": -17.1}}, "0.2 at.% more Al": {"effective formation energy, eV": {"r²SCAN": 2.57, "PBEsol": 2.99, "RPBE": 2.37}, "log10 of its share of the sites at 400 °C": {"r²SCAN": -16.8, "PBEsol": -19.9, "RPBE": -15.3}}, "0.2 at.% more Ca": {"effective formation energy, eV": {"r²SCAN": 3.68, "PBEsol": 3.98, "RPBE": 3.33}, "log10 of its share of the sites at 400 °C": {"r²SCAN": -22.2, "PBEsol": -24.4, "RPBE": -19.6}}, "r²SCAN relaxation volume": 52.3, "in r²SCAN": {"parts": [{"part": "Al interstitial", "neighbours": {"Al": "4 at 2.38"}}], "other atoms far off any site, with that distance": [["Al", 0.65], ["Al", 0.65], ["Al", 0.65], ["Al", 0.65]]}, "structure": {"elements, in order": "Al65Ca32", "positions": [[0.6205, 3.3699, 3.3691], [-4.6137, 8.6062, 11.352], [-4.6135, -4.6138, 8.605], [-3.0051, 0.999, 4.9902], [-3.0358, 2.9998, 7.0271], [-0.9986, 0.9989, 6.9966], [-1.1464, 3.0259, 5.1378], [0.966, 5.1368, 5.1378], [0.9915, 7.0272, 7.0272], [2.9923, 4.99, 6.9968], [-4.9906, -0.9863, 12.9732], [-2.8455, -2.8459, 8.949], [-2.9928, -0.9862, 10.9757], [-8.9692, 4.9899, 18.9583], [-0.9557, -0.9559, 8.9747], [1.0137, 1.0141, 8.9742], [1.0141, 2.9773, 10.9837], [-5.0058, 8.9974, 18.9664], [2.9773, 2.9773, 8.9743], [4.9472, 4.9471, 8.9746], [-3.0052, -0.9983, 2.9927], [-8.9817, 4.9779, 10.9755], [-1.1466, -1.1458, 0.966], [-6.9688, 0.9911, 8.9972], [-6.969, 3.0004, 10.9605], [-5.0053, 0.9912, 10.9604], [-5.0056, 3.0003, 8.9971], [-2.993, 4.9779, 8.982], [-2.8456, 6.8379, 11.0082], [-0.9557, 4.9473, 10.9828], [-0.9863, 6.9845, 8.982], [0.9911, 8.9974, 8.9969], [0.9911, 10.9602, 10.9602], [3.0004, 8.997, 10.9603], [-4.9824, 2.9771, 16.9801], [-3.0358, 0.9917, 12.9303], [-3.005, 2.9928, 14.9677], [-1.146, 0.9662, 14.8206], [-0.9984, 2.9928, 12.9611], [0.9985, 4.9899, 12.9612], [-6.9843, -0.9863, 6.9844], [-4.9575, -2.8458, 6.8376], [-4.9833, -0.9555, 4.9473], [-10.9757, 0.9993, 12.9606], [-10.8285, 3.0252, 14.8202], [-8.9691, 0.9992, 14.9673], [-8.9385, 2.9997, 12.9301], [-6.9841, 4.9782, 12.9729], [-6.984, 6.9843, 14.9797], [-4.983, 4.9476, 15.0103], [-4.9573, 6.8376, 13.1203], [-2.8456, 8.9486, 13.1204], [-2.993, 10.9757, 14.9796], [-0.9559, 8.9745, 15.0102], [-0.9866, 10.9755, 12.9727], [0.9919, 12.9296, 12.93], [-7.0165, 6.8366, 6.8363], [-4.9901, 4.9775, 6.984], [-12.973, -0.9987, 12.9605], [-3.005, 4.99, 16.9645], [-11.0189, -0.9554, 10.9828], [-9.1295, -2.8455, 11.0083], [-8.9818, -0.9863, 8.9816], [1.9939, 1.9962, 1.9953], [0.6228, 0.6202, 0.6214], [3.9389, 3.9398, 3.9398], [5.9385, 5.9384, 5.9386], [-0.0044, 3.9957, 8.0147], [1.9958, 5.9871, 9.9789], [3.9596, 7.9785, 7.9785], [-2.0002, 1.9952, 1.9954], [-0.0046, -0.0044, 11.9432], [-5.9871, -5.9874, 5.983], [-3.9869, -3.9869, 3.9603], [-1.9469, -1.9469, 5.9385], [0.0519, 0.0515, 3.9398], [1.9952, 1.9958, 5.9923], [-3.987, 3.9603, 11.9788], [-1.9473, 5.9386, 14.0188], [0.0314, 7.9786, 11.9787], [-5.9874, 1.9956, 5.9875], [-4.0228, 3.9956, 3.9958], [-2.0444, 6.0361, 6.0363], [-7.9315, -4.0424, 8.0344], [-5.987, -1.9913, 9.9789], [-3.9869, 0.0312, 7.9787], [-1.9958, 1.9959, 9.9789], [-7.9513, 3.996, 15.9614], [-5.9872, 5.9872, 17.9618], [-3.9873, 7.9789, 15.9974], [-9.9786, 1.9957, 9.9787], [-7.9874, 3.9602, 7.9786], [-5.9868, 5.9823, 9.9786], [-4.0426, 8.0343, 8.034], [-1.9908, 9.9789, 9.9783], [-7.9872, 0.0311, 11.9789], [-5.987, 1.996, 13.9701]]}}, {"defect": "Al interstitial", "stoichiometric": {"effective formation energy, eV": {"r²SCAN": 3.18, "PBEsol": 3.09, "RPBE": 2.85}, "log10 of its share of the sites at 400 °C": {"r²SCAN": -20.6, "PBEsol": -19.8, "RPBE": -18.1}}, "0.2 at.% more Al": {"effective formation energy, eV": {"r²SCAN": 2.74, "PBEsol": 2.65, "RPBE": 2.46}, "log10 of its share of the sites at 400 °C": {"r²SCAN": -18.3, "PBEsol": -17.7, "RPBE": -16.2}}, "0.2 at.% more Ca": {"effective formation energy, eV": {"r²SCAN": 3.85, "PBEsol": 3.64, "RPBE": 3.42}, "log10 of its share of the sites at 400 °C": {"r²SCAN": -23.8, "PBEsol": -22.2, "RPBE": -20.5}}, "r²SCAN relaxation volume": 33.9, "note": "It has an unstable vibration, of 0.57i THz, and so may not be a minimum, though that counts here as a soft, stable one.", "in r²SCAN": {"parts": [{"part": "Al interstitial", "neighbours": {"Al": "1 at 2.35, 2 at 2.53, 1 at 2.75", "Ca": "1 at 2.69, 2 at 3.06"}}], "dumbbell": "Al and Al share Al's site, 2.35 Å apart.", "other atoms far off any site, with that distance": [["Al", 1.17]]}}, {"defect": "Ca on Al's site and Al interstitial, which the Ca interstitial can turn into", "stoichiometric": {"effective formation energy, eV": {"r²SCAN": 4.36, "PBEsol": 3.94, "RPBE": 3.84}, "log10 of its share of the sites at 400 °C": {"r²SCAN": -27.1, "PBEsol": -24.1, "RPBE": -23.2}}, "0.2 at.% more Al": {"effective formation energy, eV": {"r²SCAN": 5.26, "PBEsol": 4.82, "RPBE": 4.63}, "log10 of its share of the sites at 400 °C": {"r²SCAN": -31.7, "PBEsol": -28.4, "RPBE": -27.0}}, "0.2 at.% more Ca": {"effective formation energy, eV": {"r²SCAN": 3.02, "PBEsol": 2.84, "RPBE": 2.71}, "log10 of its share of the sites at 400 °C": {"r²SCAN": -20.7, "PBEsol": -19.4, "RPBE": -18.4}}, "r²SCAN relaxation volume": 51.6, "in r²SCAN": {"parts": [{"part": "Ca on Al's site", "neighbours": {"Al": "2 at 2.98, 2 at 3.02, 1 at 3.03, 1 at 3.04, 1 at 3.12", "Ca": "2 at 3.27, 2 at 3.48, 2 at 3.54"}}, {"part": "Al interstitial", "neighbours": {"Al": "1 at 2.47, 2 at 2.49", "Ca": "1 at 2.63"}}], "the parts' distances from each other, from an antisite's lattice site": [3.3], "other atoms far off any site, with that distance": [["Ca", 1.03]]}, "structure": {"elements, in order": "Al64Ca33", "positions": [[1.0053, 3.0778, 3.1054], [-4.9052, 8.9879, 11.0881], [-5.1185, -5.1133, 7.0018], [-2.9872, 1.0076, 4.9876], [-3.0, 3.0002, 6.9865], [-0.9948, 1.0169, 6.9776], [-1.0182, 3.0096, 5.0071], [0.9915, 5.0025, 5.0054], [0.9938, 6.9982, 7.0026], [2.9814, 4.9895, 7.02], [-5.0223, -0.9835, 12.9878], [-2.9327, -2.9324, 9.0378], [-3.0355, -0.9782, 10.9784], [-8.9613, 4.9477, 18.9612], [-0.9774, -0.9773, 8.9509], [0.9843, 0.9842, 8.9717], [0.9468, 3.0506, 10.8459], [-4.9321, 8.9295, 18.8284], [2.9949, 2.9949, 8.9827], [4.9864, 4.9863, 9.0107], [-3.0042, -1.0097, 3.0245], [-8.9927, 4.9787, 11.0075], [-1.0692, -1.0694, 0.9896], [-6.9942, 1.0093, 8.9887], [-6.9924, 2.9905, 10.9823], [-5.0171, 1.0132, 10.9752], [-4.9857, 2.9986, 8.9726], [-2.9974, 5.0131, 8.9682], [-2.9761, 6.9748, 10.9734], [-1.0185, 5.0026, 10.9413], [-0.9975, 6.9957, 8.9761], [1.0091, 8.9716, 8.9886], [1.0132, 10.9488, 10.9752], [2.9904, 8.9734, 10.9823], [-4.9847, 2.9973, 16.9554], [-3.031, 0.9802, 12.9481], [-3.014, 3.0264, 14.9602], [-1.1839, 0.9378, 14.8812], [-1.1107, 3.0432, 12.9058], [1.0235, 4.8879, 12.988], [-6.9907, -0.976, 6.9759], [-4.8578, -2.6415, 7.0748], [-4.9898, -0.9825, 4.978], [-11.0764, 1.0222, 12.9863], [-10.6275, 3.1239, 15.0574], [-8.9593, 0.9924, 14.9587], [-8.9658, 2.993, 12.9613], [-6.9755, 4.9957, 12.9704], [-6.9661, 6.988, 14.9606], [-4.983, 4.9828, 14.9693], [-4.9733, 6.9647, 12.9901], [-2.9805, 8.9744, 12.9882], [-2.9934, 10.9644, 15.0029], [-0.9845, 8.9767, 14.9855], [-0.9835, 10.9436, 12.9879], [0.9804, 12.935, 12.9481], [-7.0449, 6.799, 6.8986], [-4.9564, 4.969, 6.9773], [-12.9222, -1.1112, 12.9056], [-2.9701, 4.9855, 16.9511], [-10.9631, -1.0187, 10.9411], [-8.991, -2.9763, 10.9733], [-8.9701, -0.9974, 8.9761], [3.1776, 3.1768, 1.4514], [4.0536, 4.0537, 4.138], [5.9532, 5.9531, 5.9838], [-0.012, 4.0108, 7.9602], [2.0006, 5.9765, 9.9931], [3.9596, 7.9777, 7.9989], [-2.0615, 2.0225, 2.0081], [-0.177, -0.1768, 11.8116], [-6.5428, -6.544, 5.3202], [-4.046, -4.0464, 4.109], [-1.9458, -1.9459, 5.9855], [-0.0064, -0.0064, 4.036], [1.9965, 1.9964, 6.0138], [-4.016, 4.0043, 11.963], [-1.9828, 5.9775, 13.9634], [0.009, 7.962, 11.9749], [-5.9871, 1.9806, 5.9861], [-3.9786, 3.967, 3.98], [-2.0054, 6.0, 5.9806], [-7.9345, -3.94, 7.9028], [-5.9947, -1.9525, 10.0104], [-3.9624, 0.0833, 8.011], [-2.0016, 2.0146, 9.9685], [-7.9009, 4.0202, 15.9936], [-5.9685, 5.9813, 17.9513], [-3.972, 7.9707, 15.9429], [-9.9892, 2.0006, 9.9928], [-7.988, 3.9596, 7.9989], [-5.9603, 5.9218, 9.9909], [-3.9407, 8.0331, 7.9019], [-1.9521, 9.9711, 10.0107], [-8.0037, 0.0088, 11.9748], [-6.0028, 1.9959, 13.9691], [1.0785, 1.0788, 0.8487]]}}, {"defect": "Ca on Al's site and Al interstitial, which the Ca interstitial can turn into", "stoichiometric": {"effective formation energy, eV": {"r²SCAN": 4.44, "PBEsol": 4.14, "RPBE": 3.87}, "log10 of its share of the sites at 400 °C": {"r²SCAN": -27.4, "PBEsol": -25.3, "RPBE": -23.1}}, "0.2 at.% more Al": {"effective formation energy, eV": {"r²SCAN": 5.33, "PBEsol": 5.03, "RPBE": 4.66}, "log10 of its share of the sites at 400 °C": {"r²SCAN": -31.9, "PBEsol": -29.6, "RPBE": -26.8}}, "0.2 at.% more Ca": {"effective formation energy, eV": {"r²SCAN": 3.1, "PBEsol": 3.05, "RPBE": 2.74}, "log10 of its share of the sites at 400 °C": {"r²SCAN": -20.9, "PBEsol": -20.5, "RPBE": -18.2}}, "r²SCAN relaxation volume": 60.7, "in r²SCAN": {"parts": [{"part": "Ca on Al's site", "neighbours": {"Al": "6 at 2.98, 1 at 3.06", "Ca": "3 at 3.39, 3 at 3.51"}}, {"part": "Al interstitial", "neighbours": {"Al": "3 at 2.44", "Ca": "1 at 2.72"}}], "the parts' distances from each other, from an antisite's lattice site": [3.13], "other atoms far off any site, with that distance": [["Ca", 0.66], ["Al", 0.62], ["Al", 0.62], ["Al", 0.61]]}}, {"defect": "Ca interstitial", "stoichiometric": {"effective formation energy, eV": {"r²SCAN": 5.18, "PBEsol": 4.66, "RPBE": 4.88}, "log10 of its share of the sites at 400 °C": {"r²SCAN": -33.8, "PBEsol": -30.0, "RPBE": -31.5}}, "0.2 at.% more Al": {"effective formation energy, eV": {"r²SCAN": 6.08, "PBEsol": 5.55, "RPBE": 5.67}, "log10 of its share of the sites at 400 °C": {"r²SCAN": -38.3, "PBEsol": -34.3, "RPBE": -35.2}}, "0.2 at.% more Ca": {"effective formation energy, eV": {"r²SCAN": 3.85, "PBEsol": 3.57, "RPBE": 3.75}, "log10 of its share of the sites at 400 °C": {"r²SCAN": -27.3, "PBEsol": -25.2, "RPBE": -26.6}}, "r²SCAN relaxation volume": 35.7, "in r²SCAN": {"parts": [{"part": "Ca interstitial", "neighbours": {"Ca": "1 at 2.48, 1 at 2.68", "Al": "2 at 2.72, 2 at 3.02"}, "Bader charge": 0.98, "Bader volume": 13.8}], "other atoms far off any site, with that distance": [["Ca", 0.89]]}}], "run_times": ["r²SCAN relaxation of the crystal, and its stresses in each functional, in our DFT code (6 atoms): 47 s on 16 vCPUs (AMD EPYC).", "r²SCAN relaxation in our DFT code (96 atoms): 10 s on 16 vCPUs (AMD EPYC).", "r²SCAN single point, with a search for lower electronic states, in our DFT code, 11 runs (95 to 97 atoms): 11 to 20 s each on one H200.", "PBEsol single point, with a search for lower electronic states, in our DFT code, 11 runs (95 to 97 atoms): 9 to 20 s each on one H200.", "RPBE single point, with a search for lower electronic states, in our DFT code, 11 runs (95 to 97 atoms): 9 to 14 s each on one H200.", "r²SCAN vibrations in our DFT code, 7 runs (95 to 97 atoms): 8 to 176 s each on one H200.", "search for forms on a learned potential, 6 runs (95 to 97 atoms): 23 to 121 s each on 16 vCPUs (AMD EPYC).", "r²SCAN single points on proposed structures in our DFT code, 6 runs (95 to 97 atoms): 6 to 14 s each on one H200.", "r²SCAN relaxation in our DFT code, 12 runs (95 to 97 atoms): 7 to 10 s each on one H200.", "r²SCAN vibrations in our DFT code (97 atoms): 1,097 s on 16 vCPUs (Intel Xeon)."]}